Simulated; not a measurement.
{"formula": "Fr2MnFe(CN)6", "space_group": "Fm-3m", "property": "orbital make-up of the electronic states", "method": {"name": "r²SCAN, with Löwdin's projections of the states", "program": "our DFT code", "known_error": "In our tests on 61 crystals, our DFT code and VASP agreed within 0.05 eV on a centre and 1 point on a share nine times in ten, but another choice of orbitals often changes a share by 10 to 60% of itself, and typically moves a centre by 0.1 eV, or by 0.3 for an early metal's d and 0.7 for a metal's p."}, "notes": ["Our DFT code projects the states on free atoms' orbitals, made orthogonal by Löwdin's method, and our own script averages over energy, so counts and shares are approximate.", "A shell's centre is the mean energy of the middle 80% of its filled states, over all its element's atoms, and its marks are the means around their 10% and 90% points. Its count includes its share of the bonds, so a formally empty shell has one too.", "What a shell has below the lowest energy that is counted, as in the 2s bands of N, O and F, is left out, so its count can be short.", "Energies are from the valence-band top, and states are counted down to −12 eV. A shell may have gaps between its marks, so its centre is a mean and needn't be a level. Weight in a distant band can pull a mark far out, and the centre too.", "The shares of the highest filled and the lowest empty state are means over any states that are degenerate with them. Those within 0.3 eV can differ, since a flatter band nearby can outweigh that state.", "The rest of the states lies in shells that aren't named, such as most elements' outer s, or in no orbital, as between the atoms. Most metals' empty p shells aren't projected on, so their neighbours' counts and shares take in part of that weight.", "The values leave out spin–orbit coupling.", "The remaining notes are on the crystal's structure and ground state.", "Nearly all the compounds of Fr from which the hull is built are copies of like elements' compounds, so a missing competing phase is likelier than usual.", "r²SCAN can choose the wrong magnetic order, or give one to a crystal that really has none."], "caution": "The crystal's structure or ground state is in some doubt; see the notes after the results.", "values": {"filled_shells": {"Mn 3d": {"electrons_per_atom": 5.2, "centre_eV": -1.69, "lower_mark_eV": -5.3, "upper_mark_eV": 0.0}, "Fe 3d": {"electrons_per_atom": 6.8, "centre_eV": -2.23, "lower_mark_eV": -5.8, "upper_mark_eV": -0.8}, "C 2p": {"electrons_per_atom": 2.5, "centre_eV": -4.72, "lower_mark_eV": -7.7, "upper_mark_eV": -3.2}, "N 2p": {"electrons_per_atom": 3.8, "centre_eV": -4.51, "lower_mark_eV": -7.3, "upper_mark_eV": -2.3}}, "shares_within_0.3_eV_of_the_valence_band_top_percent": {"Mn 3d": 70, "N 2p": 14, "C 2p": 2, "Fe 3d": 1, "the rest": 14}, "shares_within_0.3_eV_of_the_conduction_band_bottom_percent": {"Mn 3d": 56, "C 2p": 27, "N 2p": 7, "Fe 3d": 5, "the rest": 5}, "shares_of_the_highest_filled_state_percent": {"Mn 3d": 68, "N 2p": 15, "C 2p": 3, "the rest": 14}, "shares_of_the_lowest_empty_state_percent": {"Mn 3d": 47, "C 2p": 26, "Fe 3d": 15, "N 2p": 7, "the rest": 5}, "other_spins_edge_below_the_valence_band_top_eV": 0.78, "other_spins_edge_above_the_conduction_band_bottom_eV": 0.88, "top_and_bottom_have_opposite_spins": true}, "structure": {"cell": {"a": 10.509}, "sites": [["Fr", "8c", 0.25, 0.25, 0.25], ["Mn", "4a", 0, 0, 0], ["Fe", "4b", 0.5, 0.5, 0.5], ["C", "24e", 0.3212, 0, 0], ["N", "24e", 0.2099, 0, 0]], "relaxed_in": "r²SCAN", "starting_structure": "a guess, made by putting other elements into another crystal's structure, with its cell estimated from like compounds, by learned potentials and a fit to DFT's volumes"}, "ground_state": {"method": "r²SCAN", "program": "our DFT code", "energy_above_hull_meV_per_atom": 0, "magnetic_order": "ferromagnetic"}, "notes_on_the_results": {"notes": ["The remaining notes are on the crystal's structure and ground state.", "The spins lie 7.4 Å or more apart and hardly couple, so they would be paramagnetic at all but the lowest temperatures.", "Without a U, the gap in r²SCAN of a compound with moments on an open d shell can be several times too narrow."]}, "run_times": {"this_property": ["Our DFT code, r²SCAN single point with density of states (16 atoms, 4×4×4 k-mesh, 9×9×9 k-mesh for the density of states, spin-polarised): 24 s on 16 vCPUs (Intel Xeon)."]}}